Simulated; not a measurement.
{"formula": "NiIrIn2", "space_group": "P4/mmm", "property": "orbital make-up of the electronic states", "method": {"name": "r²SCAN, with Löwdin's projections of the states", "program": "our DFT code", "known_error": "In our tests on 61 crystals, our DFT code and VASP agreed within 0.05 eV on a centre and 1 point on a share nine times in ten, but another choice of orbitals often changes a share by 10 to 60% of itself, and typically moves a centre by 0.1 eV, or by 0.3 for an early metal's d and 0.7 for a metal's p."}, "notes": ["Our DFT code projects the states on free atoms' orbitals, made orthogonal by Löwdin's method, and our own script averages over energy, so counts and shares are approximate.", "A shell's centre is the mean energy of the middle 80% of its filled states, over all its element's atoms, and its marks are the means around their 10% and 90% points. Its count includes its share of the bonds, so a formally empty shell has one too.", "Energies are from the Fermi level, and states are counted down to −12 eV, or −17 for In 5s and In 5p. A shell may have gaps between its marks, so its centre is a mean and needn't be a level. Weight in a distant band can pull a mark far out, and the centre too.", "Densities of states are of both spins, and are converged to about 5%, except beside narrow peaks and in dips. Those at the Fermi level are averaged over about 0.1 eV, so beside a steep edge they take in its tail.", "The rest of the states lies in shells that aren't named, such as most elements' outer s, or in no orbital, as between the atoms. Most metals' empty p shells aren't projected on, so their neighbours' counts and shares take in part of that weight.", "These states are calculated without spin–orbit coupling, which would split In 5p and Ir 5d."], "values": {"filled_shells": {"Ni 3d": {"electrons_per_atom": 9.0, "centre_eV": -1.82, "lower_mark_eV": -3.1, "upper_mark_eV": -0.9}, "Ir 5d": {"electrons_per_atom": 8.2, "centre_eV": -2.79, "lower_mark_eV": -5.1, "upper_mark_eV": -1.2}, "In 5s": {"electrons_per_atom": 1.0, "centre_eV": -7.09, "lower_mark_eV": -10.0, "upper_mark_eV": -3.8}, "In 5p": {"electrons_per_atom": 2.2, "centre_eV": -4.53, "lower_mark_eV": -8.6, "upper_mark_eV": -1.5}}, "states_at_the_fermi_level_per_eV_per_atom": 0.31, "mean_states_per_eV_per_atom_in_ranges_from_the_fermi_level": {"−1.5 to 0 eV": 0.81, "−0.3 to 0 eV": 0.33, "0 to 0.3 eV": 0.4, "0 to 1.5 eV": 0.36}, "shares_at_the_fermi_level_percent": {"Ni 3d": 33, "Ir 5d": 27, "In 5p": 26, "In 5s": 4, "the rest": 10}, "states_at_the_fermi_level_per_eV_per_atom_of_its_element": {"Ni 3d": 0.41, "Ir 5d": 0.34, "In 5s": 0.026, "In 5p": 0.16}}, "structure": {"cell": {"a": 3.084, "c": 6.714}, "sites": [["Ni", "1a", 0, 0, 0], ["Ir", "1b", 0, 0, 0.5], ["In", "2h", 0.5, 0.5, 0.2388]], "relaxed_in": "r²SCAN", "starting_structure": "a guess, made by putting other elements into a structure that a learned potential had relaxed, and scaling its cell"}, "ground_state": {"method": "r²SCAN", "program": "our DFT code", "energy_above_hull_meV_per_atom": 97, "magnetic_order": "none"}, "notes_on_the_results": {"notes": ["Within 1.5 eV of the Fermi level the density of states, per eV and atom and averaged over about 0.1 eV, is highest (3.09) at the lower end of that range. Within 1.5 eV of the Fermi level it is lowest (0.27) at the upper end of that range."]}, "run_times": {"this_property": ["Our DFT code, r²SCAN single point with density of states (4 atoms, 864 k-points, 4,410-point k-mesh for the density of states): 31 s on 4 vCPUs (AMD EPYC)."]}}